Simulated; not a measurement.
{"material": "Fd-3m TiW(111) [bcc (111)] on P6₃/mmc InSe(0001)", "family": "metals on semiconductors and insulators", "design": {"substrate": "InSe", "film": "TiW", "fit": 1}, "method": "One abrupt interface between two stoichiometric slabs in vacuum, at 0 K, with the film strained to the substrate. Indices are on the axes of each space group's standard setting. Each crystal was relaxed beforehand in r²SCAN+rVV10 in VASP. The learned potential PET-MAD ranked its faces and endings, and with D3 chose the arrangement, and but for magnetic metals and some other magnets set the film's thinning and inner displacements and each slab's far face, which DFT holds as they are. r²SCAN+rVV10 in our DFT code (PAW, 480 eV, dipole correction) relaxed up to 6 Å on each side of the interface, and the same atoms of each slab alone, for up to three pairs of endings. The values are those of the pair with the highest work of separation less the cost of its two cuts, which is the potential's less what the bare slabs gain in DFT. Band edges are those of the unstrained bulk crystals in HSE06, plus any spin–orbit shift from r²SCAN in VASP, lined up by the atoms' potentials in each slab's middle, and followed to the interface along any field there.", "check_against_measurements": {"summary": "The barriers were compared with published measurements on 249 pairs, whatever face was measured and with a pair's two barriers related by its measured gap, and were 0.45 eV off for electrons and 0.53 for holes (root mean square), with the largest misses on wide gaps. Their differences between two substrates under one metal beat predicting none, though for electrons only narrowly without the gaps of over 5 eV, but those between two metals on one substrate didn't: they were 0.44 eV off against 0.38, though 70% of those measured at 0.2 eV or more had the right sign. The works were compared with those of 62 pairs, mostly from liquid drops on ceramics or glass and then raised by 28% (the median by which the solid metals' calculated surface energies exceed their liquids' measured surface tensions), and were 0.76 J/m² too high on average, most of all on nitrides, SiC and diamond, and their differences were worse than predicting none (1.04 against 0.54 J/m²). The dipole is unchecked. Where two metals' barriers were calculated to differ by 0.65 eV or more, the measured difference was typically a third of that, so a ranking of metals is the calculation's, and may not hold in real contacts. The 25 electron barriers that were calculated at 0.6 eV or less, with 1.5 eV or more for holes, were 0.5 eV too low on average. About a fifth of the library was added after this comparison: most of its magnets, ordered alloys and semimetals, every crystal of over 24 atoms, and those with Pr, Nd or a noble gas. Eleven electron barriers with those metals, seven of them Cr's, were then 0.77 eV off, or 0.43 without Cr on BN, which was 2.2 eV too low. Three more were stopped unfinished.", "properties": {"electron barrier": {"bar": "missed, with an error in a change of substrate of 0.63 eV, against a bar of 0.40 and 1.31 for predicting no change", "least_change_taken_as_resolved": "0.65 eV"}, "hole barrier": {"bar": "missed, with an error in a change of substrate of 0.80 eV, against a bar of 0.40 and 1.71 for predicting no change", "least_change_taken_as_resolved": "0.8 eV"}}, "failed": {"a barrier's change between two metals on one substrate": "an error of 0.44 eV, against a bar of 0.40 and 0.38 for predicting no change", "work of separation": "an error in a change of 1.04 J/m², against a bar of 0.45 and 0.54 for predicting no change"}}, "known_limit": "Against measurements of liquid metals on crystals with a gap, this method's works of separation did worse than predicting no change. They are those of ideal, clean faces, and can be many times the measured ones, above all on diamond, SiC and nitrides.", "warnings": ["Under this face, TiW's ordered cell has planes with unlike shares of Ti and W, where a random alloy's are alike. So its bare levels and the values belong to this ordering and ending, and needn't be the alloy's.", "TiW is a small ordered cell, which stands for a crystal whose mixed atoms are usually disordered.", "Nothing tests how far the two crystals would react in time, or whether this interface could be grown. Other faces, endings or oxygen contents can give very different values."], "caution": "Some of these results are doubtful; see the notes after them.", "substrate": {"formula": "InSe", "space_group": "P6_3/mmc", "lattice_lengths_A": [4.026, 4.026, 16.911], "face": "(0001)", "cells_in_the_ending": 1, "outer_planes_before_relaxing": "Se, In at 1.3 Å", "on_the_relaxed_bare_face": "each element's outermost atom lies at a depth of 0.0 Å for Se and 1.3 Å for In", "hse06_gap_eV": 1.12, "r2scan_rvv10_gap_without_spin_orbit_coupling_eV": 0.81, "spin_orbit_coupling_included": true, "bare_ionisation_energy_eV": 5.69, "bare_electron_affinity_eV": 4.57}, "film": {"formula": "TiW", "space_group": "Fd-3m", "lattice_lengths_A": [6.341, 6.341, 6.341], "face": "(111)", "cells_in_the_ending": 1, "outer_planes_before_relaxing": "Ti, Ti at 0.9 Å, W at 1.8 Å, W at 2.7 Å", "on_the_relaxed_bare_face": "each element's outermost atom lies at a depth of 0.0 Å for Ti and 1.5 Å for W", "note": "The lattice lengths are the unstrained crystal's, and the bare levels the strained film's.", "bare_work_function_eV": 3.44}, "fit": "3 cells of TiW(111) on 4 of InSe(0001), with [11-2] along [11-20], in 56.1 Å² and 96 atoms; the film is strained by +3.7% and +3.7% in the plane and −3.8% along its normal", "values": {"electron_barrier_eV": 0.7, "hole_barrier_eV": 0.42, "work_of_separation_J_per_m2": 2.63, "shortest_distance_across_A": 2.48, "interface_dipole_eV": -1.83}, "standard_errors": {}, "definitions": {"electron_barrier_eV": "The substrate's conduction edge less the Fermi level.", "hole_barrier_eV": "The Fermi level less the substrate's valence edge.", "work_of_separation_J_per_m2": "The energy to part the interface into two relaxed slabs, with the film still strained.", "shortest_distance_across_A": "The shortest distance between an atom of the substrate and one of the film.", "interface_dipole_eV": "How far joining raises the film's levels against the substrate's, from where a common vacuum level puts them."}, "search": ["the learned potential PET-MAD, with D3's dispersion, relaxed 30 placings of 3 pairs of endings, and has a work of separation of 2.97 J/m² for this one", "InSe ends, before relaxing and in one cell of its face, in Se, In at 1.3 Å", "TiW ends, before relaxing and in one cell of its face, in Ti, Ti at 0.9 Å, W at 1.8 Å, W at 2.7 Å", "TiW's indices are on its ordered cell's axes, and its (111) is the (111) face of its parent bcc"], "other_endings": ["in the same DFT with TiW ending in Ti, W at 0.9 Å, W at 1.8 Å, Ti at 2.7 Å, which ranks 0.35 J/m² behind: electron barrier 0.67 eV, hole barrier 0.45 eV, dipole −1.81 eV and work of separation 2.27 J/m², with a bare work function of 3.43 eV for TiW and W–Se nearest across (its joined cell's furthest atom, of Se, moved 2.81 Å; less sure, for a rearranged joined cell)", "in the same DFT with TiW ending in W, W at 0.9 Å, Ti at 1.8 Å, Ti at 2.7 Å, which ranks 0.75 J/m² behind: electron barrier 0.57 eV, hole barrier 0.55 eV, dipole −0.66 eV and work of separation 1.97 J/m², with a bare work function of 4.48 eV for TiW and Ti–Se nearest across (its joined cell's furthest atom, of Se, moved 2.68 Å; less sure, for a rearranged joined cell)"], "bonding": "shortest distance across 2.48 Å (Ti–Se, the film's atom first); contacts within 1.17 times their covalent radii and 0.7 Å of both atoms' shortest: Ti–Se 30.3 per nm² at 2.48–3.17 Å, W–Se 5.3 per nm² at 2.51–2.58 Å, Ti–In 8.9 per nm² at 2.79–3.14 Å", "structure": {"cell_A": [[8.051, 0.0, 0.0], [-4.026, 6.973, 0.0], [0.0, 0.0, 50.4]], "symbols": "Se In In Se Se In In Se Se In In Se Se In In Se Se In In Se Se In In Se Se In In Se Se In In Se Se In In Se Se In In Se Se In In Se Se In In Se W W Ti Ti W W Ti Ti W W Ti Ti W W Ti Ti W W Ti Ti W W Ti Ti W W Ti Ti W W Ti Ti W W Ti Ti W W Ti Ti W W Ti Ti W W Ti Ti", "substrate_atoms": 48, "positions_from_the_learned_potential_A": [[0.01, 2.33, 6.89], [2.02, 1.17, 8.16], [2.01, 1.16, 10.96], [0.0, 2.32, 12.22], [2.01, 1.16, 15.35], [0.0, 2.32, 16.62], [0.0, 2.32, 19.41], [2.01, 1.16, 20.68], [0.0, 2.32, 23.81], [2.01, 1.15, 25.12], [2.57, 1.03, 28.02], [0.24, 2.21, 29.84], [-2.01, 5.82, 6.89], [0.01, 4.66, 8.16], [0.0, 4.65, 10.96], [-2.01, 5.81, 12.22], [0.0, 4.65, 15.35], [-2.01, 5.81, 16.62], [-2.01, 5.81, 19.41], [0.0, 4.65, 20.68], [-2.01, 5.81, 23.81], [0.01, 4.64, 24.99], [-0.46, 5.07, 27.66], [-2.69, 4.79, 29.95], [4.03, 2.33, 6.89], [6.04, 1.17, 8.16], [6.04, 1.16, 10.96], [4.03, 2.32, 12.22], [6.04, 1.16, 15.35], [4.03, 2.32, 16.62], [4.03, 2.32, 19.41], [6.04, 1.16, 20.68], [4.03, 2.32, 23.81], [6.06, 1.14, 25.18], [5.03, 2.95, 27.43], [2.19, 4.73, 29.24], [2.02, 5.82, 6.89], [4.03, 4.66, 8.16], [4.03, 4.65, 10.96], [2.01, 5.81, 12.22], [4.03, 4.65, 15.35], [2.01, 5.81, 16.62], [2.01, 5.81, 19.41], [4.03, 4.65, 20.68], [2.01, 5.81, 23.81], [4.04, 4.69, 25.14], [3.67, 6.69, 27.41], [4.98, 0.66, 29.91], [7.57, 0.16, 43.51], [4.89, 0.16, 42.79], [2.21, 4.81, 42.13], [7.58, 0.16, 41.11], [4.89, 0.16, 40.23], [2.21, 4.81, 39.36], [7.57, 0.16, 38.48], [4.89, 0.16, 37.59], [2.21, 4.81, 36.72], [7.58, 0.16, 35.84], [4.87, 0.18, 34.99], [2.21, 4.81, 34.17], [7.57, 0.16, 33.14], [4.87, 0.16, 32.36], [2.23, 4.79, 31.72], [3.43, 6.9, 30.39], [3.54, 2.49, 43.51], [0.87, 2.49, 42.79], [2.21, 0.16, 42.13], [3.55, 2.49, 41.11], [0.87, 2.49, 40.23], [2.21, 0.16, 39.36], [3.55, 2.49, 38.48], [0.87, 2.49, 37.59], [2.21, 0.16, 36.72], [3.55, 2.49, 35.84], [0.86, 2.46, 34.96], [2.21, 0.17, 33.98], [3.54, 2.5, 33.13], [0.89, 2.43, 32.29], [2.24, 0.22, 31.15], [3.59, 2.74, 30.29], [-0.48, 4.81, 43.51], [4.89, 4.81, 42.79], [6.24, 2.49, 42.13], [-0.48, 4.81, 41.11], [4.89, 4.81, 40.23], [6.23, 2.49, 39.36], [-0.48, 4.81, 38.48], [4.89, 4.81, 37.59], [6.23, 2.49, 36.72], [-0.48, 4.81, 35.84], [4.91, 4.82, 35.0], [6.23, 2.48, 34.05], [-0.45, 4.8, 33.16], [4.91, 4.85, 32.4], [6.2, 2.51, 31.38], [-0.23, 4.77, 30.46]], "relaxed_positions_A": [[0.01, 2.33, 6.89], [2.02, 1.17, 8.16], [2.01, 1.16, 10.96], [0.0, 2.32, 12.22], [2.01, 1.16, 15.35], [0.0, 2.32, 16.62], [0.0, 2.32, 19.41], [2.01, 1.16, 20.68], [0.0, 2.32, 23.81], [2.02, 1.16, 25.15], [2.34, 0.87, 28.11], [0.22, 2.27, 29.82], [-2.01, 5.82, 6.89], [0.01, 4.66, 8.16], [0.0, 4.65, 10.96], [-2.01, 5.81, 12.22], [0.0, 4.65, 15.35], [-2.01, 5.81, 16.62], [-2.01, 5.81, 19.41], [0.0, 4.65, 20.68], [-2.01, 5.81, 23.81], [0.01, 4.64, 24.98], [-0.37, 5.01, 27.7], [-2.66, 4.69, 29.9], [4.03, 2.33, 6.89], [6.04, 1.17, 8.16], [6.04, 1.16, 10.96], [4.03, 2.32, 12.22], [6.04, 1.16, 15.35], [4.03, 2.32, 16.62], [4.03, 2.32, 19.41], [6.04, 1.16, 20.68], [4.03, 2.32, 23.81], [6.05, 1.16, 25.18], [4.74, 2.84, 27.4], [2.22, 4.75, 29.21], [2.02, 5.82, 6.89], [4.03, 4.66, 8.16], [4.03, 4.65, 10.96], [2.01, 5.81, 12.22], [4.03, 4.65, 15.35], [2.01, 5.81, 16.62], [2.01, 5.81, 19.41], [4.03, 4.65, 20.68], [2.01, 5.81, 23.81], [4.03, 4.69, 25.12], [3.58, 6.65, 27.36], [5.02, 0.7, 29.89], [7.59, 0.16, 43.46], [4.92, 0.16, 42.75], [2.24, 4.81, 42.08], [7.6, 0.16, 41.06], [4.92, 0.16, 40.18], [2.23, 4.81, 39.31], [7.6, 0.16, 38.44], [4.92, 0.16, 37.54], [2.23, 4.81, 36.67], [7.6, 0.16, 35.79], [4.9, 0.17, 34.94], [2.23, 4.79, 34.14], [7.61, 0.14, 33.11], [4.9, 0.19, 32.35], [2.23, 4.81, 31.68], [3.49, 6.92, 30.36], [3.57, 2.49, 43.46], [0.89, 2.48, 42.75], [2.24, 0.16, 42.08], [3.58, 2.49, 41.06], [0.89, 2.49, 40.18], [2.23, 0.16, 39.31], [3.57, 2.49, 38.44], [0.89, 2.49, 37.54], [2.23, 0.16, 36.67], [3.57, 2.49, 35.79], [0.87, 2.46, 34.92], [2.23, 0.19, 33.97], [3.57, 2.51, 33.11], [0.92, 2.44, 32.3], [2.26, 0.23, 31.12], [3.6, 2.72, 30.31], [-0.46, 4.81, 43.46], [4.92, 4.81, 42.75], [6.26, 2.49, 42.08], [-0.45, 4.81, 41.06], [4.92, 4.81, 40.18], [6.26, 2.49, 39.31], [-0.45, 4.81, 38.44], [4.92, 4.81, 37.54], [6.26, 2.49, 36.67], [-0.45, 4.81, 35.79], [4.93, 4.82, 34.95], [6.25, 2.47, 34.05], [-0.42, 4.82, 33.15], [4.95, 4.85, 32.37], [6.23, 2.53, 31.4], [-0.23, 4.76, 30.48]], "largest_force_eV_per_A": 0.053}, "notes_on_the_results": {"warnings": ["The joined cell has rearranged, moving an atom of Se in InSe by 3.0 Å, and another search could end elsewhere.", "The crystals have begun to react or mix, and the values include that. These atoms have lost at least half of their shortest bonds to their own crystal, and are bonded to the other: 1 Se of InSe (from In to Ti)."]}, "run_times": ["structure search with the learned potential PET-MAD and D3 (96 atoms): 205 s on 16 vCPUs (AMD EPYC).", "r²SCAN+rVV10 potentials and edges of a bulk crystal in our DFT code (8 atoms): 8 s on 16 vCPUs (Intel Xeon).", "HSE06 band edges of a bulk crystal in our DFT code (8 atoms): 14 s on 16 vCPUs (Intel Xeon).", "r²SCAN+rVV10 relaxation of a slab in our DFT code, 7 runs (48 to 96 atoms): 41 to 433 s each on 16 vCPUs (AMD EPYC, Intel Xeon).", "r²SCAN+rVV10 single point of a slab in our DFT code, 3 runs (96 atoms): 283 to 350 s each on 60 vCPUs (Intel Xeon).", "r²SCAN+rVV10 single point of a slab in our DFT code, 4 runs (48 atoms): 123 to 172 s each on 16 vCPUs (Intel Xeon)."]}